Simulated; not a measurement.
{"subject": "The ideal tensile strength of the Σ5 (310)[001] symmetric tilt boundary of Cu (fcc), with N as an interstitial", "series": ["Tensile strength of the Σ5 (310)[001] symmetric tilt boundary of Cu (fcc) with guests, at 4.9 atoms per nm²", "Tensile strength of grain boundaries of Cu (fcc) with N"], "method": "Plane-wave PAW DFT in VASP 6.6.1 (our patched build, which its runs name), at 0 K, without vibrations or spin–orbit coupling. A periodic bicrystal is stretched along its boundaries' normal, with its width held at the bulk's and no shear strain, and its atoms are relaxed at each step. The strength is the highest normal stress on that path. r²SCAN, PBEsol and RPBE each have a path of their own, on their own lattice and with their own random shaking. The cell is too small for a crack or a dislocation to start locally, so this is an ideal strength, far above a real one. The cell has 40 sites, is 3.6 Å across at its narrowest, and has two equivalent boundaries about 12 Å apart. Their starting form was proposed by a search on potentials, relaxed by DFT in our DFT code, and scaled to VASP's lattice. Strains count from that clean cell's height. Each boundary has one N atom for every 0.20 nm², started at the site that was lowest for it in a wider cell, though another may be lower at this coverage. Whether so much would gather there isn't tested. A large guest's path starts compressed, and that of a small one on a site may start stretched. The clean boundary is pulled in the same cell, which may be wider than its smallest repeat, and so weaker. The steps are of 3% strain, until the stress has fallen by a fifth, or for three steps after its highest. A bicrystal goes on past such a fall while it has slid more than it has opened, and for up to six steps after its highest while its stress is rising again. Two more, of 1.5% and 0.75%, then start from the highest point so far, and from any earlier peak that it fell a fifth from. Each step's start is shaken by 0.02 Å, and relaxed without symmetry, by an optimiser of ours, to 0.008 eV/Å, or until its stress is 30% under the highest. So a stress that is marked as not fully relaxed shows only where we stopped, and might have fallen to nothing. No test for saddles follows, and the highest point usually lies slightly past an instability. The datasets are Cu and N, the cutoff is 520 eV, and the Gaussian smearing is 0.15 eV. The bicrystal's mesh is 8×5×1. Stresses are corrected for the basis's own (Pulay) stress, which was found from the bulk's energies, and is +0.1 GPa in r²SCAN. The k-points that are listed for the lattice's runs are counted before the crystal's symmetry reduced them. The paths have no spin.", "known_errors": "In our tests, other shaking and a finer k-mesh changed 15 strengths of six boundaries by a median 2%, but one by over 10% (Cu with Bi), and moved Cu's stresses before the peak by up to 9% of its strength, and Al's by about 5%. Merely rerunning an Ir boundary that rearranges changed its strength by up to 12%. Doubling the cell's narrow side lowered the strength of Mo's Σ5 (310) by 11%, and made the Σ3 (111) of Mo and W give way sooner too, but didn't change that of NiAl's Σ5 (310). A second code, our DFT code, with the unstretched cell's height and shear relaxed, gave seven r²SCAN strengths from 5% lower to 0.5% higher. ", "lab_check": "This sort passed its lab check, of the sign of a guest's effect in metals, but with no margin. By the median of two or three boundaries, r²SCAN had the right sign for 36 of 37 pairs of guest and metal that mechanical tests find embrittled, and for 4 of 6 that they find strengthened. Three of those six changes are within 2% of zero, and it wrongly has Th weaken Ir by about 30%. Two more pairs had too few values. Most of the measurements are loose, and the strengths' sizes are unchecked.", "the_clean_boundary": {"strain_percent_and_stress_GPa": {"r²SCAN": [[0.0, 1.0], [3.0, 6.0], [6.0, 10.0], [9.0, 12.6], [12.0, 15.2], [15.0, 17.3], [15.75, 17.6], [16.5, 11.9, "not fully relaxed"], [18.0, 11.4, "not fully relaxed"], [21.0, 11.2, "not fully relaxed"], [24.0, 10.5, "not fully relaxed"]], "PBEsol": [[0.0, 1.0], [3.0, 6.2], [6.0, 10.4], [9.0, 13.7], [12.0, 16.0], [15.0, 18.0], [16.5, 18.5], [17.25, 11.9, "not fully relaxed"], [18.0, 12.3, "not fully relaxed"]], "RPBE": [[0.0, 0.7], [3.0, 4.5], [6.0, 7.6], [9.0, 9.6], [12.0, 11.5], [15.0, 12.8], [15.75, 12.7], [16.5, 8.6, "not fully relaxed"], [18.0, 8.4, "not fully relaxed"]]}, "strength_GPa": {"r²SCAN": 17.6, "PBEsol": 18.5, "RPBE": 12.8}, "r²SCAN_at_the_highest_stress": {"mean_sideways_stress_GPa": 12.4, "shear_stress_on_the_plane_GPa": 0.0}, "r²SCAN_structures": {"most_stretched_bond": {"atoms": "Cu–Cu", "length_A": {"at_0_percent": 2.89, "at_the_highest_stress": 4.07}, "its_nearer_atom_from_a_boundary_A": 0.0}, "roomiest_hole": {"at_0_percent": {"radius_to_the_nearest_nucleus_A": 2.0, "that_atom's_first_distance_from_a_boundary_A": 1}, "at_the_highest_stress": {"radius_to_the_nearest_nucleus_A": 2.2, "that_atom's_first_distance_from_a_boundary_A": 1}, "at_24_percent_not_fully_relaxed": {"radius_to_the_nearest_nucleus_A": 3.0, "that_atom's_first_distance_from_a_boundary_A": 1}}, "largest_sideways_slip_between_neighbours_A": {"at_the_highest_stress": 0.2, "at_24_percent_not_fully_relaxed": 2.2}}}, "the_boundary_with_N": {"strain_percent_and_stress_GPa": {"r²SCAN": [[0.0, -4.5], [3.0, 1.2], [6.0, 6.2], [9.0, 8.7], [12.0, 11.3], [15.0, 12.7], [15.75, 12.0], [16.5, 8.2, "not fully relaxed"], [18.0, 8.8, "not fully relaxed"]], "PBEsol": [[0.0, -4.4], [3.0, 1.6], [6.0, 6.7], [9.0, 9.6], [12.0, 12.3], [15.0, 14.2], [15.75, 14.4], [16.5, 13.8], [18.0, 9.7, "not fully relaxed"]], "RPBE": [[0.0, -3.3], [3.0, 1.0], [6.0, 4.8], [9.0, 6.6], [12.0, 8.6], [13.5, 9.3], [14.25, 9.4], [15.0, 6.0, "not fully relaxed"], [18.0, 7.9], [21.0, 7.1]]}, "strength_GPa": {"r²SCAN": 12.7, "PBEsol": 14.4, "RPBE": 9.4}, "r²SCAN_at_the_highest_stress": {"mean_sideways_stress_GPa": 8.6, "shear_stress_on_the_plane_GPa": 0.0}, "r²SCAN_structures": {"most_stretched_bond": {"atoms": "Cu–N", "length_A": {"at_0_percent": 2.08, "at_the_highest_stress": 3.25}, "its_nearer_atom_from_a_boundary_A": 0.2}, "roomiest_hole": {"at_0_percent": {"radius_to_the_nearest_nucleus_A": 2.1, "that_atom's_first_distance_from_a_boundary_A": 2}, "at_the_highest_stress": {"radius_to_the_nearest_nucleus_A": 2.3, "that_atom's_first_distance_from_a_boundary_A": 2}, "at_18_percent_not_fully_relaxed": {"radius_to_the_nearest_nucleus_A": 2.5, "that_atom's_first_distance_from_a_boundary_A": 2}}, "largest_sideways_slip_between_neighbours_A": {"at_the_highest_stress": 0.5, "at_18_percent_not_fully_relaxed": 0.9}}}, "result": {"strength_GPa": {"r²SCAN": 12.7, "PBEsol": 14.4, "RPBE": 9.4}, "change_from_the_clean_boundary_percent": {"r²SCAN": -27.6, "PBEsol": -22.5, "RPBE": -26.4}, "agreement": "The methods span 34% of the highest strength. In r²SCAN, PBEsol and RPBE it's weaker than the clean boundary."}, "structure": {"about": "The bicrystal at its highest stress, relaxed in r²SCAN, in Cartesian Å. Its boundaries began near 0.5 and 0.0 of its height.", "cell": [[3.582, 0.0, 0.0], [0.0, 5.664, 0.0], [0.0, 0.0, 26.809]], "atoms": ["Cu 2.69 4.59 0.64", "Cu 0.91 0.63 -0.44", "Cu 0.89 2.82 1.47", "Cu 2.68 1.15 2.15", "Cu 0.89 5.15 2.72", "Cu 2.68 3.45 3.30", "Cu 0.89 1.76 3.89", "Cu 2.68 0.06 4.54", "Cu 0.88 4.04 5.13", "Cu 2.68 2.37 5.77", "Cu 0.88 0.68 6.35", "Cu 2.68 4.66 6.99", "Cu 0.88 2.99 7.58", "Cu 2.68 1.31 8.20", "Cu 0.88 5.26 8.78", "Cu 2.68 3.55 9.51", "Cu 0.89 1.89 10.01", "Cu 2.68 0.21 10.55", "Cu 0.89 4.19 11.23", "Cu 2.68 2.49 12.03", "Cu 0.91 1.08 14.05", "Cu 2.69 5.04 12.97", "Cu 2.70 2.85 14.87", "Cu 0.91 4.52 15.56", "Cu 2.71 0.53 16.12", "Cu 0.91 2.22 16.71", "Cu 2.71 3.91 17.29", "Cu 0.92 5.61 17.95", "Cu 2.71 1.63 18.54", "Cu 0.92 3.31 19.17", "Cu 2.71 4.99 19.76", "Cu 0.92 1.01 20.39", "Cu 2.71 2.68 20.98", "Cu 0.92 4.37 21.60", "Cu 2.71 0.41 22.18", "Cu 0.92 2.12 22.91", "Cu 2.71 3.79 23.41", "Cu 0.92 5.46 23.95", "Cu 2.71 1.48 24.64", "Cu 0.91 3.18 25.44", "N 2.70 1.29 13.61", "N 0.90 4.38 27.02"]}, "run_times": ["r²SCAN stresses of the perfect crystal, for its lattice, in VASP (1 atoms): 134 s on 16 vCPUs (AMD EPYC).", "PBEsol stresses of the perfect crystal, for its lattice, in VASP (1 atoms): 50 s on 16 vCPUs (AMD EPYC).", "RPBE stresses of the perfect crystal, for its lattice, in VASP (1 atoms): 94 s on 16 vCPUs (AMD EPYC).", "r²SCAN relaxation in VASP, 20 runs (40 to 42 atoms): 781 to 6,611 s each on 32 vCPUs (AMD EPYC, Intel Xeon).", "PBEsol relaxation in VASP, 18 runs (40 to 42 atoms): 456 to 2,703 s each on 32 vCPUs (AMD EPYC, Intel Xeon).", "RPBE relaxation in VASP, 19 runs (40 to 42 atoms): 632 to 6,626 s each on 32 vCPUs (AMD EPYC, Intel Xeon)."]}